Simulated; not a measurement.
{"material": "Fm-3m HfO₂(111) on Fm-3m CaSe(100)", "family": "junctions of semiconductors and insulators", "design": {"substrate": "CaSe", "film": "HfO2 Fm-3m", "fit": 1}, "method": "One abrupt interface between two stoichiometric slabs in vacuum, at 0 K, with the film strained to the substrate. Indices are on the axes of each space group's standard setting. Each crystal was relaxed beforehand in r²SCAN+rVV10 in VASP. The learned potential PET-MAD ranked its faces and endings, and with D3 chose the arrangement, and but for magnetic metals and some other magnets set the film's thinning and inner displacements and each slab's far face, which DFT holds as they are. r²SCAN+rVV10 in our DFT code (PAW, 480 eV, dipole correction) relaxed up to 6 Å on each side of the interface, and the same atoms of each slab alone, for up to three pairs of endings. The values are those of the pair with the highest work of separation less the cost of its two cuts, which is the potential's less what the bare slabs gain in DFT. Band edges are those of the unstrained bulk crystals in HSE06, plus any spin–orbit shift from r²SCAN in VASP, lined up by the atoms' potentials in each slab's middle, and followed to the interface along any field there.", "check_against_measurements": {"summary": "The valence offsets were compared with published measurements on 103 pairs, whatever face was measured, and the conduction offsets on 40, many of them derived from measured gaps. They were 0.91 and 0.93 eV off (root mean square). Half of the valence offsets were within 0.38 eV, but 19 missed by over 1 eV, and the worst by 3.9 eV. Sorted afterwards, those with a face that is said to be made neutral by a partly filled plane, or with a warning of a field, did no better than predicting no change, and those with a gap of over 6 eV were about 1.2 eV off. The work and the dipole are unchecked. About a fifth of the library was added after this comparison: most of its magnets, ordered alloys and semimetals, every crystal of over 24 atoms, and those with Pr, Nd or a noble gas.", "properties": {"valence offset": {"bar": "missed, with a mean error in a change of 0.92 eV, against a bar of 0.35 and 1.76 for predicting no change", "least_change_taken_as_resolved": "0.95 eV"}, "conduction offset": {"bar": "missed, with a mean error in a change of 0.70 eV, against a bar of 0.35 and 1.42 for predicting no change", "least_change_taken_as_resolved": "0.95 eV"}}}, "known_limit": "Our DFT code often warns that a k-mesh, which is shifted off Γ, lacks the crystal's symmetry. For 107 bulk crystals with that warning, the HSE06 gaps were within 0.1 eV of VASP's. Its effect on the slabs is untested.", "warnings": ["Nothing tests how far the two crystals would react in time, or whether this interface could be grown. Other faces, endings or oxygen contents can give very different values."], "substrate": {"formula": "CaSe", "space_group": "Fm-3m", "lattice_lengths_A": [5.92, 5.92, 5.92], "face": "(100)", "cells_in_the_ending": 1, "outer_planes_before_relaxing": "CaSe, CaSe at 3.0 Å", "on_the_relaxed_bare_face": "each element's outermost atom lies at a depth of 0.0 Å for Se and 0.1 Å for Ca", "hse06_gap_eV": 2.85, "r2scan_rvv10_gap_without_spin_orbit_coupling_eV": 2.46, "spin_orbit_coupling_included": true, "bare_ionisation_energy_eV": 5.03, "bare_electron_affinity_eV": 2.18}, "film": {"formula": "HfO2", "space_group": "Fm-3m", "lattice_lengths_A": [5.038, 5.038, 5.038], "face": "(111)", "cells_in_the_ending": 1, "outer_planes_before_relaxing": "O, Hf at 0.7 Å, O at 1.5 Å, O at 2.9 Å", "on_the_relaxed_bare_face": "each element's outermost atom lies at a depth of 0.0 Å for O and 0.8 Å for Hf", "note": "The lattice lengths are the unstrained crystal's, and the bare levels the strained film's.", "hse06_gap_eV": 5.43, "r2scan_rvv10_gap_without_spin_orbit_coupling_eV": 4.29, "spin_orbit_coupling_included": true, "bare_ionisation_energy_eV": 8.01, "bare_electron_affinity_eV": 2.57}, "fit": "5 cells of HfO₂(111) on 3 of CaSe(100), with [1-21] along [001], in 52.6 Å² and 147 atoms; the film is strained by −0.3% and −4.0% in the plane and +2.8% along its normal", "values": {"valence_offset_eV": -2.6, "conduction_offset_eV": -0.01, "work_of_separation_J_per_m2": 0.69, "shortest_distance_across_A": 2.25, "interface_dipole_eV": 0.38, "alignment": "between types I and II, as the two conduction edges are nearly level"}, "standard_errors": {}, "definitions": {"valence_offset_eV": "The film's valence edge less the substrate's.", "conduction_offset_eV": "The film's conduction edge less the substrate's.", "work_of_separation_J_per_m2": "The energy to part the interface into two relaxed slabs, with the film still strained.", "shortest_distance_across_A": "The shortest distance between an atom of the substrate and one of the film.", "interface_dipole_eV": "How far joining raises the film's levels against the substrate's, from where a common vacuum level puts them."}, "search": ["the learned potential PET-MAD, with D3's dispersion, relaxed 32 placings, and has a work of separation of 0.82 J/m² for this one", "CaSe ends, before relaxing and in one cell of its face, in CaSe, CaSe at 3.0 Å", "HfO₂ ends, before relaxing and in one cell of its face, in O, Hf at 0.7 Å, O at 1.5 Å, O at 2.9 Å"], "other_endings": [], "bonding": "shortest distance across 2.25 Å (O–Ca, the film's atom first); contacts within 1.17 times their covalent radii and 0.7 Å of both atoms' shortest: O–Ca 7.6 per nm² at 2.25–2.74 Å, Hf–Se 3.8 per nm² at 2.85–2.86 Å", "structure": {"cell_A": [[4.186, 4.186, 0.0], [-8.373, 4.186, 0.0], [0.0, 0.0, 53.76]], "symbols": "Ca Se Ca Se Ca Se Ca Se Ca Se Ca Se Ca Se Ca Se Ca Se Ca Se Ca Se Ca Se Ca Se Ca Se Ca Se Ca Se Ca Se Ca Se Ca Se Ca Se Ca Se O Hf O O Hf O O Hf O O Hf O O Hf O O Hf O O Hf O O Hf O O Hf O O Hf O O Hf O O Hf O O Hf O O Hf O O Hf O O Hf O O Hf O O Hf O O Hf O O Hf O O Hf O O Hf O O Hf O O Hf O O Hf O O Hf O O Hf O O Hf O O Hf O O Hf O O Hf O O Hf O O Hf O O Hf O O Hf O", "substrate_atoms": 42, "positions_from_the_learned_potential_A": [[-4.19, 4.19, 6.9], [-2.09, 6.28, 6.79], [-2.09, 6.28, 9.76], [-4.19, 4.19, 9.8], [-4.19, 4.19, 12.74], [-2.09, 6.28, 12.74], [-2.09, 6.28, 15.7], [-4.19, 4.19, 15.7], [-4.19, 4.19, 18.66], [-2.09, 6.28, 18.66], [-2.11, 6.27, 21.66], [-4.2, 4.17, 21.55], [-4.17, 4.14, 24.5], [-2.19, 6.32, 24.69], [-4.19, 8.37, 6.9], [-6.28, 6.28, 6.79], [-6.28, 6.28, 9.76], [4.18, 4.19, 9.8], [0.0, 0.0, 12.74], [2.09, 2.09, 12.74], [2.09, 2.09, 15.7], [0.0, 0.0, 15.7], [0.0, 0.0, 18.66], [2.09, 2.09, 18.66], [2.1, 2.12, 21.67], [-8.34, 4.19, 21.57], [0.03, 0.13, 24.63], [-6.18, 6.28, 24.55], [0.0, 4.19, 6.9], [-2.09, 2.09, 6.79], [-2.09, 2.09, 9.76], [-0.0, 4.19, 9.8], [0.0, 4.19, 12.74], [-2.09, 2.09, 12.74], [-2.09, 2.09, 15.7], [0.0, 4.19, 15.7], [0.0, 4.19, 18.66], [-2.09, 2.09, 18.66], [-2.07, 2.09, 21.63], [-0.01, 4.21, 21.63], [0.07, 4.24, 24.76], [-2.06, 2.12, 24.45], [-5.02, 6.46, 46.97], [-6.4, 5.09, 46.12], [1.39, 2.83, 45.36], [-6.38, 5.11, 43.95], [1.43, 2.87, 43.17], [-4.99, 6.49, 42.4], [1.47, 2.91, 40.94], [-4.96, 6.53, 40.17], [-6.37, 5.12, 39.4], [-4.95, 6.54, 37.95], [-6.36, 5.13, 37.18], [1.45, 2.89, 36.41], [-6.35, 5.14, 34.95], [1.46, 2.9, 34.19], [-4.97, 6.52, 33.42], [1.45, 2.89, 31.87], [-4.89, 6.5, 31.29], [-6.03, 5.09, 30.21], [-4.64, 6.35, 28.13], [-6.41, 5.24, 28.06], [1.43, 3.09, 27.43], [0.84, 4.79, 46.97], [-0.54, 3.42, 46.12], [-1.12, 5.35, 45.36], [-0.52, 3.44, 43.95], [-1.08, 5.38, 43.17], [0.87, 4.82, 42.4], [-1.04, 5.42, 40.94], [0.9, 4.85, 40.17], [-0.51, 3.45, 39.4], [0.91, 4.86, 37.95], [-0.5, 3.46, 37.18], [-1.06, 5.4, 36.41], [-0.49, 3.47, 34.95], [-1.05, 5.41, 34.19], [0.89, 4.84, 33.42], [-0.96, 5.47, 31.88], [0.88, 4.8, 31.18], [-0.6, 3.45, 30.41], [0.97, 4.96, 29.14], [-0.41, 3.49, 28.32], [-0.6, 5.18, 27.09], [0.0, 1.44, 46.97], [2.81, 4.25, 46.12], [-1.96, 2.0, 45.36], [2.83, 4.27, 43.95], [-1.92, 2.03, 43.17], [0.03, 1.47, 42.4], [-1.88, 2.07, 40.94], [0.06, 1.5, 40.17], [2.84, 4.28, 39.4], [0.07, 1.51, 37.95], [2.85, 4.3, 37.18], [-1.9, 2.05, 36.41], [2.86, 4.31, 34.95], [-1.89, 2.06, 34.19], [0.05, 1.49, 33.42], [-1.9, 1.98, 31.81], [0.01, 1.49, 31.18], [3.03, 4.04, 30.23], [0.25, 1.54, 29.09], [2.95, 4.31, 28.15], [-1.75, 2.09, 27.57], [-5.86, 3.12, 46.97], [-3.05, 5.93, 46.12], [-3.63, 7.86, 45.36], [-3.03, 5.95, 43.95], [-3.6, 7.89, 43.17], [-5.83, 3.14, 42.4], [-3.56, 7.93, 40.94], [-5.8, 3.18, 40.17], [-3.02, 5.96, 39.4], [-5.79, 3.19, 37.95], [-3.01, 5.97, 37.18], [-3.58, 7.91, 36.41], [-3.0, 5.98, 34.95], [-3.57, 7.92, 34.19], [-5.81, 3.17, 33.42], [-7.69, 3.87, 31.97], [-5.78, 3.23, 31.27], [-3.02, 6.1, 30.51], [-5.82, 3.22, 28.18], [-2.79, 5.81, 27.41], [-7.96, 4.39, 26.94], [-2.51, 3.95, 46.97], [-3.89, 2.58, 46.12], [-4.47, 4.51, 45.36], [-3.86, 2.6, 43.95], [-4.43, 4.54, 43.17], [-2.48, 3.98, 42.4], [-4.39, 4.58, 40.94], [-2.45, 4.02, 40.17], [-3.86, 2.61, 39.4], [-2.44, 4.03, 37.95], [-3.85, 2.62, 37.18], [-4.41, 4.56, 36.41], [-3.84, 2.63, 34.95], [-4.4, 4.57, 34.19], [-2.46, 4.01, 33.42], [-4.35, 4.59, 32.04], [-2.51, 4.16, 31.02], [-3.98, 2.89, 30.2], [-2.36, 4.33, 28.84], [-3.75, 2.62, 28.08], [-3.72, 4.14, 26.7]], "relaxed_positions_A": [[-4.19, 4.19, 6.9], [-2.09, 6.28, 6.79], [-2.09, 6.28, 9.76], [-4.19, 4.19, 9.8], [-4.19, 4.19, 12.74], [-2.09, 6.28, 12.74], [-2.09, 6.28, 15.7], [-4.19, 4.19, 15.7], [-4.19, 4.19, 18.66], [-2.09, 6.28, 18.66], [-2.08, 6.24, 21.62], [-4.2, 4.18, 21.57], [-4.08, 4.1, 24.47], [-2.17, 6.34, 24.67], [-4.19, 8.37, 6.9], [-6.28, 6.28, 6.79], [-6.28, 6.28, 9.76], [4.18, 4.19, 9.8], [0.0, 0.0, 12.74], [2.09, 2.09, 12.74], [2.09, 2.09, 15.7], [0.0, 0.0, 15.7], [0.0, 0.0, 18.66], [2.09, 2.09, 18.66], [2.08, 2.07, 21.62], [-8.36, 4.15, 21.57], [-0.03, 0.04, 24.47], [-6.16, 6.14, 24.66], [0.0, 4.19, 6.9], [-2.09, 2.09, 6.79], [-2.09, 2.09, 9.76], [-0.0, 4.19, 9.8], [0.0, 4.19, 12.74], [-2.09, 2.09, 12.74], [-2.09, 2.09, 15.7], [0.0, 4.19, 15.7], [0.0, 4.19, 18.66], [-2.09, 2.09, 18.66], [-2.08, 2.08, 21.59], [0.02, 4.18, 21.7], [0.09, 4.25, 24.85], [-2.03, 2.09, 24.45], [-5.02, 6.6, 46.92], [-6.39, 5.23, 46.08], [1.4, 2.97, 45.31], [-6.37, 5.25, 43.9], [1.43, 3.01, 43.13], [-4.99, 6.63, 42.36], [1.47, 3.04, 40.89], [-4.96, 6.66, 40.13], [-6.36, 5.26, 39.36], [-4.95, 6.67, 37.9], [-6.35, 5.27, 37.14], [1.45, 3.02, 36.37], [-6.34, 5.28, 34.91], [1.46, 3.03, 34.14], [-4.97, 6.65, 33.38], [1.49, 3.11, 31.85], [-4.89, 6.64, 31.24], [-6.21, 5.26, 30.44], [-4.77, 6.53, 28.04], [-6.5, 5.46, 27.41], [1.32, 3.41, 27.15], [0.84, 4.92, 46.92], [-0.53, 3.55, 46.08], [-1.11, 5.48, 45.31], [-0.51, 3.57, 43.9], [-1.08, 5.52, 43.13], [0.87, 4.95, 42.36], [-1.04, 5.56, 40.89], [0.9, 4.99, 40.13], [-0.5, 3.58, 39.36], [0.91, 5.0, 37.9], [-0.49, 3.59, 37.14], [-1.06, 5.54, 36.37], [-0.48, 3.6, 34.91], [-1.05, 5.55, 34.14], [0.89, 4.98, 33.38], [-0.97, 5.58, 31.83], [0.9, 4.96, 31.15], [-0.56, 3.52, 30.34], [0.97, 5.09, 29.11], [-0.44, 3.66, 28.28], [-0.68, 5.41, 27.13], [0.0, 1.58, 46.92], [2.82, 4.39, 46.08], [-1.95, 2.13, 45.31], [2.84, 4.41, 43.9], [-1.92, 2.17, 43.13], [0.03, 1.61, 42.36], [-1.88, 2.21, 40.89], [0.07, 1.64, 40.13], [2.85, 4.42, 39.36], [0.08, 1.65, 37.9], [2.86, 4.43, 37.14], [-1.9, 2.19, 36.37], [2.87, 4.44, 34.91], [-1.89, 2.2, 34.14], [0.06, 1.63, 33.38], [-1.94, 2.16, 31.76], [0.16, 1.59, 30.99], [3.12, 4.22, 30.13], [0.38, 1.7, 28.84], [2.89, 4.48, 28.05], [-1.81, 2.29, 27.55], [-5.86, 3.25, 46.92], [-3.05, 6.06, 46.08], [-3.63, 7.99, 45.31], [-3.02, 6.08, 43.9], [-3.59, 8.03, 43.13], [-5.83, 3.28, 42.36], [-3.55, 8.07, 40.89], [-5.8, 3.31, 40.13], [-3.02, 6.09, 39.36], [-5.79, 3.32, 37.9], [-3.0, 6.1, 37.14], [-3.57, 8.05, 36.37], [-2.99, 6.11, 34.91], [-3.56, 8.06, 34.14], [-5.81, 3.3, 33.38], [-7.74, 3.97, 31.99], [-5.81, 3.38, 31.24], [-3.02, 6.26, 30.44], [-5.95, 3.51, 28.03], [-2.83, 5.98, 27.43], [-8.16, 4.52, 26.68], [-2.51, 4.09, 46.92], [-3.88, 2.71, 46.08], [-4.46, 4.64, 45.31], [-3.86, 2.73, 43.9], [-4.43, 4.68, 43.13], [-2.48, 4.12, 42.36], [-4.39, 4.72, 40.89], [-2.45, 4.15, 40.13], [-3.85, 2.75, 39.36], [-2.44, 4.16, 37.9], [-3.84, 2.76, 37.14], [-4.41, 4.7, 36.37], [-3.83, 2.77, 34.91], [-4.4, 4.71, 34.14], [-2.46, 4.14, 33.38], [-4.31, 4.72, 32.0], [-2.49, 4.26, 30.98], [-4.06, 3.07, 30.11], [-2.37, 4.49, 28.84], [-3.81, 2.8, 28.04], [-3.78, 4.32, 26.69]], "largest_force_eV_per_A": 0.06}, "run_times": ["structure search with the learned potential PET-MAD and D3 (147 atoms): 336 s on 16 vCPUs (AMD EPYC).", "r²SCAN+rVV10 potentials and edges of a bulk crystal in our DFT code, 2 runs (2 to 3 atoms): 7 to 9 s each on 16 vCPUs (AMD EPYC, Intel Xeon).", "HSE06 band edges of a bulk crystal in our DFT code, 2 runs (2 to 3 atoms): 5 to 8 s each on 16 vCPUs (AMD EPYC, Intel Xeon).", "r²SCAN+rVV10 relaxation of a slab in our DFT code, 3 runs (42 to 147 atoms): 27 to 1,474 s each on 16 vCPUs (AMD EPYC).", "r²SCAN+rVV10 single point of a slab in our DFT code, 3 runs (42 to 147 atoms): 37 to 455 s each on 16 vCPUs (AMD EPYC)."]}